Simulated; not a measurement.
{"material": "P-3m1 CaMg₂As₂(0001) on P31c Si₃N₄(10-10)", "family": "junctions of semiconductors and insulators", "design": {"substrate": "Si3N4 P31c", "film": "CaMg2As2", "fit": 1}, "method": "One abrupt interface between two stoichiometric slabs in vacuum, at 0 K, with the film strained to the substrate. Indices are on the axes of each space group's standard setting. Each crystal was relaxed beforehand in r²SCAN+rVV10 in VASP. The learned potential PET-MAD ranked its faces and endings, and with D3 chose the arrangement, and but for magnetic metals and some other magnets set the film's thinning and inner displacements and each slab's far face, which DFT holds as they are. r²SCAN+rVV10 in our DFT code (PAW, 480 eV, dipole correction) relaxed up to 6 Å on each side of the interface, and the same atoms of each slab alone, for up to three pairs of endings. The values are those of the pair with the highest work of separation less the cost of its two cuts, which is the potential's less what the bare slabs gain in DFT. Band edges are those of the unstrained bulk crystals in HSE06, plus any spin–orbit shift from r²SCAN in VASP, lined up by the atoms' potentials in each slab's middle, and followed to the interface along any field there.", "check_against_measurements": {"summary": "The valence offsets were compared with published measurements on 103 pairs, whatever face was measured, and the conduction offsets on 40, many of them derived from measured gaps. They were 0.91 and 0.93 eV off (root mean square). Half of the valence offsets were within 0.38 eV, but 19 missed by over 1 eV, and the worst by 3.9 eV. Sorted afterwards, those with a face that is said to be made neutral by a partly filled plane, or with a warning of a field, did no better than predicting no change, and those with a gap of over 6 eV were about 1.2 eV off. The work and the dipole are unchecked. About a fifth of the library was added after this comparison: most of its magnets, ordered alloys and semimetals, every crystal of over 24 atoms, and those with Pr, Nd or a noble gas.", "properties": {"valence offset": {"bar": "missed, with a mean error in a change of 0.92 eV, against a bar of 0.35 and 1.76 for predicting no change", "least_change_taken_as_resolved": "0.95 eV"}, "conduction offset": {"bar": "missed, with a mean error in a change of 0.70 eV, against a bar of 0.35 and 1.42 for predicting no change", "least_change_taken_as_resolved": "0.95 eV"}}}, "warnings": ["Only those faces of Si₃N₄ that have small cells were tried, so it may have one of lower energy.", "Nothing tests how far the two crystals would react in time, or whether this interface could be grown. Other faces, endings or oxygen contents can give very different values."], "caution": "Some of these results are doubtful; see the notes after them.", "substrate": {"formula": "Si3N4", "space_group": "P31c", "lattice_lengths_A": [7.744, 7.744, 5.614], "face": "(10-10)", "cells_in_the_ending": 1, "outer_planes_before_relaxing": "Si, SiN at 0.7 Å, N₄ at 1.2 Å, Si at 1.7 Å (the cut goes through a plane of Si₂, and leaves it partly filled, with Si)", "on_the_relaxed_bare_face": "each element's outermost atom lies at a depth of 0.0 Å for Si and 0.1 Å for N", "hse06_gap_eV": 6.14, "r2scan_rvv10_gap_without_spin_orbit_coupling_eV": 5.31, "spin_orbit_coupling_included": false, "bare_ionisation_energy_eV": 6.67, "bare_electron_affinity_eV": 0.52}, "film": {"formula": "CaMg2As2", "space_group": "P-3m1", "lattice_lengths_A": [4.335, 4.335, 7.099], "face": "(0001)", "cells_in_the_ending": 1, "outer_planes_before_relaxing": "Mg, As at 0.8 Å, Ca at 2.6 Å", "on_the_relaxed_bare_face": "each element's outermost atom lies at a depth of 0.0 Å for Mg, 0.6 Å for As and 2.5 Å for Ca", "note": "The lattice lengths are the unstrained crystal's, and the bare levels the strained film's.", "hse06_gap_eV": 1.84, "r2scan_rvv10_gap_without_spin_orbit_coupling_eV": 1.64, "spin_orbit_coupling_included": true, "bare_ionisation_energy_eV": 3.97, "bare_electron_affinity_eV": 2.13}, "fit": "8 cells of CaMg₂As₂(0001) on 3 of Si₃N₄(10-10), with [1-100] along [1-210], in 130.4 Å² and 372 atoms; the film is strained by +3.1% and −2.9% in the plane and +0.1% along its normal", "values": {"valence_offset_eV": 1.75, "conduction_offset_eV": -2.55, "work_of_separation_J_per_m2": 1.96, "shortest_distance_across_A": 1.95, "interface_dipole_eV": -0.95, "alignment": "straddling (type I), with the lower conduction edge in CaMg₂As₂ and the higher valence edge in CaMg₂As₂"}, "standard_errors": {}, "definitions": {"valence_offset_eV": "The film's valence edge less the substrate's.", "conduction_offset_eV": "The film's conduction edge less the substrate's.", "work_of_separation_J_per_m2": "The energy to part the interface into two relaxed slabs, with the film still strained.", "shortest_distance_across_A": "The shortest distance between an atom of the substrate and one of the film.", "interface_dipole_eV": "How far joining raises the film's levels against the substrate's, from where a common vacuum level puts them."}, "search": ["the learned potential PET-MAD, with D3's dispersion, relaxed 32 placings of 2 pairs of endings, and has a work of separation of 2.01 J/m² for this one", "Si₃N₄ ends, before relaxing and in one cell of its face, in Si, SiN at 0.7 Å, N₄ at 1.2 Å, Si at 1.7 Å (the cut goes through a plane of Si₂, and leaves it partly filled, with Si)", "CaMg₂As₂ ends, before relaxing and in one cell of its face, in Mg, As at 0.8 Å, Ca at 2.6 Å"], "other_endings": ["in the same DFT with Si₃N₄ ending in N₂, Si₂N at 0.5 Å, Si at 1.1 Å, Si at 1.7 Å (the cut goes through a plane of N₄, and leaves it partly filled, with N₂), which ranks 1.19 J/m² behind: valence offset +1.90 eV, conduction offset −2.40 eV, dipole −2.57 eV and work of separation 1.00 J/m², with a bare ionisation energy of 8.44 eV for Si₃N₄ and Mg–N nearest across (its joined cell's furthest atom, of N, moved 1.39 Å; less sure, for next to no gap in the joined cell, a rearranged joined cell and a rearranged bare slab)"], "bonding": "shortest distance across 1.95 Å (Mg–N, the film's atom first); contacts within 1.17 times their covalent radii and 0.7 Å of both atoms' shortest: Mg–N 8.4 per nm² at 1.95–2.38 Å, As–Si 3.8 per nm² at 2.31–2.42 Å, Mg–Si 4.6 per nm² at 2.72–2.88 Å", "structure": {"cell_A": [[0.0, 7.744, 0.0], [-16.841, 0.0, 0.0], [0.0, 0.0, 53.76]], "symbols": "Si Si N N N N N Si Si Si Si N N N N N N Si Si Si Si N N N N N Si Si Si Si N N N N N Si Si Si Si N N N N N N Si Si Si Si N N N N N Si Si Si Si N N N N N Si Si Si Si N N N N N N Si Si Si Si N N N N N Si Si Si Si N N N N N Si Si Si Si N N N N N N Si Si Si Si N N N N N Si Si Si Si N N N N N Si Si Si Si N N N N N N Si Si Si Si N N N N N Si Si Si Si N N N N N Si Si Si Si N N N N N N Si Si Si Si N N N N N Si Si Si Si N N N N N Si Si Si Si N N N N N N Si Si Si Si N N N N N Si Si Si Si N N N N N Si Si Si Si N N N N N N Si Si Si Si N N N N N Si Si Si Si N N N N N Si Si Si Si N N N N N N Si Si Si Si N N N N N Si Si Mg As Ca As Mg Mg As Ca As Mg Mg As Ca As Mg Mg As Ca As Mg Mg As Ca As Mg Mg As Ca As Mg Mg As Ca As Mg Mg As Ca As Mg Mg As Ca As Mg Mg As Ca As Mg Mg As Ca As Mg Mg As Ca As Mg Mg As Ca As Mg Mg As Ca As Mg Mg As Ca As Mg Mg As Ca As Mg Mg As Ca As Mg Mg As Ca As Mg Mg As Ca As Mg Mg As Ca As Mg Mg As Ca As Mg Mg As Ca As Mg Mg As Ca As Mg Mg As Ca As Mg", "substrate_atoms": 252, "positions_from_the_learned_potential_A": [[-5.66, 0.75, 6.98], [-8.59, 2.34, 7.6], [-9.63, 1.05, 7.12], [-6.95, 1.63, 7.45], [-9.04, 3.83, 7.26], [-11.15, 6.88, 7.47], [-8.28, 6.31, 7.83], [-9.55, 7.31, 8.08], [-6.77, 6.42, 8.59], [-6.82, 1.58, 9.27], [-8.57, 4.72, 8.57], [-6.88, 4.86, 9.27], [-8.33, 2.3, 9.42], [-9.64, 7.73, 9.75], [-6.77, 7.7, 9.76], [-11.06, 2.43, 9.76], [-9.76, 4.97, 9.88], [-5.64, 4.11, 10.2], [-9.63, 1.61, 10.28], [-9.61, 6.41, 10.83], [-6.79, 7.4, 11.44], [-11.0, 6.51, 11.86], [-8.21, 6.5, 11.83], [-5.93, 3.87, 11.93], [-9.7, 1.69, 12.0], [-6.89, 1.16, 12.31], [-5.61, 2.3, 12.58], [-5.61, 5.22, 12.96], [-8.42, 1.35, 13.13], [-8.42, 6.17, 13.51], [-9.7, 5.03, 13.78], [-6.89, 5.56, 14.09], [-8.74, 7.74, 14.16], [-11.01, 2.66, 14.27], [-8.2, 2.63, 14.29], [-9.59, 3.56, 14.7], [-6.78, 2.56, 15.28], [-6.78, 5.5, 15.82], [-8.42, 0.22, 15.85], [-6.89, 1.03, 16.09], [-8.2, 6.32, 16.38], [-9.58, 3.87, 16.4], [-6.78, 3.87, 16.4], [-11.01, 6.32, 16.42], [-9.7, 1.03, 16.7], [-5.61, 0.22, 16.95], [-9.59, 5.5, 16.98], [-9.59, 2.56, 17.52], [-6.78, 3.56, 18.1], [-11.01, 2.63, 18.51], [-8.2, 2.66, 18.53], [-5.93, 0.0, 18.63], [-9.7, 5.56, 18.71], [-6.89, 5.03, 19.02], [-5.61, 6.17, 19.29], [-5.61, 1.35, 19.67], [-8.42, 5.22, 19.84], [-8.42, 2.3, 20.22], [-9.7, 1.16, 20.49], [-6.89, 1.71, 20.77], [-8.73, 3.87, 20.88], [-11.01, 6.51, 20.98], [-8.19, 6.49, 20.97], [-9.58, 7.42, 21.36], [-6.77, 6.39, 21.95], [-6.77, 1.65, 22.49], [-8.43, 4.07, 22.58], [-6.89, 4.91, 22.87], [-8.2, 2.43, 23.09], [-9.6, 7.73, 23.02], [-6.75, 0.02, 22.98], [-11.0, 2.46, 23.2], [-9.69, 4.85, 23.47], [-5.63, 4.06, 23.78], [-9.59, 1.57, 23.66], [-9.67, 6.42, 24.15], [-6.74, 7.37, 24.62], [-11.01, 6.51, 25.16], [-8.25, 6.66, 25.1], [-6.11, 3.68, 25.38], [-9.62, 1.4, 25.41], [-6.92, 0.91, 25.76], [-5.81, 2.19, 26.08], [-8.52, 0.31, 26.21], [-0.04, 0.75, 6.98], [-2.97, 2.34, 7.6], [-4.02, 1.05, 7.12], [-1.34, 1.63, 7.45], [-3.43, 3.83, 7.26], [-5.53, 6.88, 7.47], [-2.66, 6.31, 7.83], [-3.93, 7.31, 8.08], [-1.16, 6.42, 8.59], [-1.21, 1.58, 9.27], [-2.96, 4.72, 8.57], [-1.27, 4.86, 9.27], [-2.72, 2.3, 9.42], [-4.03, 7.73, 9.75], [-1.15, 7.7, 9.76], [-5.45, 2.43, 9.76], [-4.15, 4.97, 9.88], [-0.03, 4.11, 10.2], [-4.01, 1.61, 10.28], [-4.0, 6.41, 10.83], [-1.17, 7.4, 11.44], [-5.39, 6.51, 11.86], [-2.6, 6.5, 11.83], [-0.32, 3.87, 11.93], [-4.08, 1.69, 12.0], [-1.28, 1.16, 12.31], [-0.0, 2.3, 12.58], [-0.0, 5.22, 12.96], [-2.81, 1.35, 13.13], [-2.81, 6.17, 13.51], [-4.08, 5.03, 13.78], [-1.28, 5.56, 14.09], [-3.12, 7.74, 14.16], [-5.4, 2.66, 14.27], [-2.59, 2.63, 14.29], [-3.97, 3.56, 14.7], [-1.17, 2.56, 15.28], [-1.17, 5.5, 15.82], [-2.81, 0.22, 15.85], [-1.28, 1.03, 16.09], [-2.59, 6.32, 16.38], [-3.97, 3.87, 16.4], [-1.16, 3.87, 16.4], [-5.4, 6.32, 16.42], [-4.08, 1.03, 16.7], [-0.0, 0.22, 16.95], [-3.97, 5.5, 16.98], [-3.97, 2.56, 17.52], [-1.17, 3.56, 18.1], [-5.4, 2.63, 18.51], [-2.59, 2.66, 18.53], [-0.32, 0.0, 18.63], [-4.08, 5.56, 18.71], [-1.28, 5.03, 19.02], [-0.0, 6.17, 19.29], [-0.0, 1.35, 19.67], [-2.81, 5.22, 19.84], [-2.81, 2.3, 20.22], [-4.08, 1.16, 20.49], [-1.26, 1.75, 20.78], [-3.1, 3.89, 20.92], [-5.37, 6.5, 20.97], [-2.6, 6.51, 20.96], [-3.98, 7.43, 21.44], [-1.18, 6.44, 21.93], [-1.21, 1.68, 22.49], [-2.81, 4.12, 22.63], [-1.32, 5.02, 22.94], [-2.62, 2.46, 23.12], [-3.99, 7.71, 23.16], [-1.22, 0.04, 22.95], [-5.38, 2.46, 23.1], [-4.06, 4.88, 23.59], [-0.06, 4.78, 24.15], [-4.02, 1.62, 23.69], [-4.04, 6.44, 24.39], [-1.2, 7.42, 24.6], [-5.49, 6.47, 25.28], [-2.66, 6.89, 25.43], [-0.5, 3.87, 25.58], [-4.15, 1.62, 25.49], [-1.23, 1.15, 25.44], [-0.12, 2.34, 25.03], [-2.74, 0.91, 26.24], [-11.27, 0.75, 6.98], [-14.2, 2.34, 7.6], [-15.24, 1.05, 7.12], [-12.57, 1.63, 7.45], [-14.65, 3.83, 7.26], [-16.76, 6.88, 7.47], [-13.89, 6.31, 7.83], [-15.16, 7.31, 8.08], [-12.39, 6.42, 8.59], [-12.43, 1.58, 9.27], [-14.18, 4.72, 8.57], [-12.49, 4.86, 9.27], [-13.95, 2.3, 9.42], [-15.26, 7.73, 9.75], [-12.38, 7.7, 9.76], [-16.67, 2.43, 9.76], [-15.37, 4.97, 9.88], [-11.26, 4.11, 10.2], [-15.24, 1.61, 10.28], [-15.22, 6.41, 10.83], [-12.4, 7.4, 11.44], [-16.62, 6.51, 11.86], [-13.82, 6.5, 11.83], [-11.54, 3.87, 11.93], [-15.31, 1.69, 12.0], [-12.5, 1.16, 12.31], [-11.23, 2.3, 12.58], [-11.23, 5.22, 12.96], [-14.04, 1.35, 13.13], [-14.04, 6.17, 13.51], [-15.31, 5.03, 13.78], [-12.5, 5.56, 14.09], [-14.35, 7.74, 14.16], [-16.62, 2.66, 14.27], [-13.82, 2.63, 14.29], [-15.2, 3.56, 14.7], [-12.39, 2.56, 15.28], [-12.39, 5.5, 15.82], [-14.04, 0.22, 15.85], [-12.5, 1.03, 16.09], [-13.82, 6.32, 16.38], [-15.2, 3.87, 16.4], [-12.39, 3.87, 16.4], [-16.62, 6.32, 16.42], [-15.31, 1.03, 16.7], [-11.23, 0.22, 16.95], [-15.2, 5.5, 16.98], [-15.2, 2.56, 17.52], [-12.39, 3.56, 18.1], [-16.62, 2.63, 18.51], [-13.82, 2.66, 18.53], [-11.54, 0.0, 18.63], [-15.31, 5.56, 18.71], [-12.5, 5.03, 19.02], [-11.23, 6.17, 19.29], [-11.23, 1.35, 19.67], [-14.04, 5.22, 19.84], [-14.04, 2.3, 20.22], [-15.31, 1.16, 20.49], [-12.49, 1.69, 20.79], [-14.36, 3.89, 20.9], [-16.61, 6.5, 20.96], [-13.79, 6.48, 21.01], [-15.18, 7.4, 21.36], [-12.37, 6.41, 22.04], [-12.36, 1.64, 22.53], [-14.03, 4.14, 22.6], [-12.49, 4.91, 22.94], [-13.79, 2.48, 23.03], [-15.19, 0.02, 23.03], [-12.42, 0.01, 23.12], [-16.71, 2.44, 23.27], [-15.23, 4.96, 23.59], [-11.23, 4.07, 23.89], [-15.18, 1.66, 23.49], [-15.18, 6.58, 24.26], [-12.33, 7.46, 24.85], [-16.76, 6.38, 24.95], [-14.01, 7.06, 25.46], [-11.35, 3.76, 25.61], [-15.34, 1.77, 25.21], [-12.42, 1.2, 25.75], [-11.0, 2.17, 26.14], [-14.09, 1.07, 26.14], [-8.3, 5.92, 46.78], [-6.19, 7.26, 46.16], [-6.19, 4.62, 44.32], [-8.29, 5.89, 42.57], [-6.19, 7.22, 41.75], [-8.29, 5.88, 39.85], [-6.19, 7.22, 39.03], [-6.19, 4.61, 37.25], [-8.29, 5.89, 35.46], [-6.19, 7.22, 34.64], [-8.29, 5.88, 32.74], [-6.21, 7.23, 31.9], [-6.15, 4.71, 30.12], [-8.41, 6.5, 28.07], [-5.69, 7.31, 27.29], [-12.51, 5.92, 46.78], [-10.4, 7.26, 46.16], [-10.4, 4.62, 44.32], [-12.5, 5.89, 42.57], [-10.4, 7.22, 41.75], [-12.5, 5.88, 39.85], [-10.4, 7.22, 39.03], [-10.4, 4.61, 37.25], [-12.5, 5.89, 35.46], [-10.4, 7.22, 34.64], [-12.5, 5.88, 32.74], [-10.38, 7.23, 31.93], [-10.4, 4.67, 30.18], [-12.54, 5.82, 28.67], [-10.78, 5.36, 26.78], [-10.4, 2.05, 46.78], [-8.3, 3.39, 46.16], [-8.29, 0.75, 44.32], [-10.4, 2.02, 42.57], [-8.29, 3.35, 41.75], [-10.4, 2.01, 39.85], [-8.29, 3.34, 39.03], [-8.29, 0.74, 37.25], [-10.4, 2.01, 35.46], [-8.29, 3.35, 34.64], [-10.4, 2.01, 32.74], [-8.28, 3.37, 31.89], [-8.35, 0.94, 30.01], [-10.49, 2.27, 28.42], [-7.18, 5.13, 26.13], [-16.72, 5.92, 46.78], [-14.61, 7.26, 46.16], [-14.61, 4.62, 44.32], [-16.71, 5.89, 42.57], [-14.61, 7.22, 41.75], [-16.71, 5.88, 39.85], [-14.61, 7.22, 39.03], [-14.61, 4.61, 37.25], [-16.71, 5.89, 35.46], [-14.61, 7.22, 34.64], [-16.71, 5.88, 32.74], [-14.61, 7.22, 31.95], [-14.63, 4.66, 30.36], [-16.71, 5.69, 28.61], [-14.6, 6.36, 27.37], [-14.61, 2.05, 46.78], [-12.51, 3.39, 46.16], [-12.5, 0.75, 44.32], [-14.61, 2.02, 42.57], [-12.5, 3.35, 41.75], [-14.61, 2.01, 39.85], [-12.5, 3.34, 39.03], [-12.5, 0.74, 37.25], [-14.61, 2.01, 35.46], [-12.5, 3.35, 34.64], [-14.61, 2.01, 32.74], [-12.5, 3.32, 31.95], [-12.44, 0.65, 30.06], [-14.66, 1.69, 28.3], [-12.71, 3.44, 27.87], [-4.09, 5.92, 46.78], [-1.98, 7.26, 46.16], [-1.98, 4.62, 44.32], [-4.08, 5.89, 42.57], [-1.98, 7.22, 41.75], [-4.08, 5.88, 39.85], [-1.98, 7.22, 39.03], [-1.98, 4.61, 37.25], [-4.08, 5.89, 35.46], [-1.98, 7.22, 34.64], [-4.08, 5.88, 32.74], [-1.98, 7.22, 31.98], [-1.98, 4.69, 30.3], [-3.91, 5.91, 28.52], [-1.6, 5.53, 26.7], [-1.98, 2.05, 46.78], [-16.72, 3.39, 46.16], [-16.72, 0.75, 44.32], [-1.98, 2.02, 42.57], [-16.71, 3.35, 41.75], [-1.98, 2.01, 39.85], [-16.71, 3.34, 39.03], [-16.71, 0.74, 37.25], [-1.98, 2.01, 35.46], [-16.71, 3.35, 34.64], [-1.98, 2.01, 32.74], [-16.73, 3.29, 31.92], [-16.77, 0.51, 30.07], [-2.07, 1.81, 28.33], [-16.71, 3.3, 27.64], [-6.19, 2.05, 46.78], [-4.09, 3.39, 46.16], [-4.08, 0.75, 44.32], [-6.19, 2.02, 42.57], [-4.08, 3.35, 41.75], [-6.19, 2.01, 39.85], [-4.08, 3.34, 39.03], [-4.08, 0.74, 37.25], [-6.19, 2.01, 35.46], [-4.08, 3.35, 34.64], [-6.19, 2.01, 32.74], [-4.09, 3.34, 31.93], [-4.05, 0.64, 30.16], [-6.04, 2.11, 28.42], [-3.99, 3.49, 27.91]], "relaxed_positions_A": [[-5.66, 0.75, 6.98], [-8.59, 2.34, 7.6], [-9.63, 1.05, 7.12], [-6.95, 1.63, 7.45], [-9.04, 3.83, 7.26], [-11.15, 6.88, 7.47], [-8.28, 6.31, 7.83], [-9.55, 7.31, 8.08], [-6.77, 6.42, 8.59], [-6.82, 1.58, 9.27], [-8.57, 4.72, 8.57], [-6.88, 4.86, 9.27], [-8.33, 2.3, 9.42], [-9.64, 7.73, 9.75], [-6.77, 7.7, 9.76], [-11.06, 2.43, 9.76], [-9.76, 4.97, 9.88], [-5.64, 4.11, 10.2], [-9.63, 1.61, 10.28], [-9.61, 6.41, 10.83], [-6.79, 7.4, 11.44], [-11.0, 6.51, 11.86], [-8.21, 6.5, 11.83], [-5.93, 3.87, 11.93], [-9.7, 1.69, 12.0], [-6.89, 1.16, 12.31], [-5.61, 2.3, 12.58], [-5.61, 5.22, 12.96], [-8.42, 1.35, 13.13], [-8.42, 6.17, 13.51], [-9.7, 5.03, 13.78], [-6.89, 5.56, 14.09], [-8.74, 7.74, 14.16], [-11.01, 2.66, 14.27], [-8.2, 2.63, 14.29], [-9.59, 3.56, 14.7], [-6.78, 2.56, 15.28], [-6.78, 5.5, 15.82], [-8.42, 0.22, 15.85], [-6.89, 1.03, 16.09], [-8.2, 6.32, 16.38], [-9.58, 3.87, 16.4], [-6.78, 3.87, 16.4], [-11.01, 6.32, 16.42], [-9.7, 1.03, 16.7], [-5.61, 0.22, 16.95], [-9.59, 5.5, 16.98], [-9.59, 2.56, 17.52], [-6.78, 3.56, 18.1], [-11.01, 2.63, 18.51], [-8.2, 2.66, 18.53], [-5.93, 0.0, 18.63], [-9.7, 5.56, 18.71], [-6.89, 5.03, 19.02], [-5.61, 6.17, 19.29], [-5.61, 1.35, 19.67], [-8.42, 5.22, 19.84], [-8.42, 2.3, 20.22], [-9.7, 1.16, 20.49], [-6.89, 1.71, 20.77], [-8.73, 3.87, 20.88], [-11.01, 6.51, 20.97], [-8.19, 6.49, 20.97], [-9.58, 7.42, 21.37], [-6.77, 6.39, 21.96], [-6.77, 1.66, 22.5], [-8.44, 4.08, 22.58], [-6.9, 4.91, 22.87], [-8.21, 2.43, 23.09], [-9.6, 7.73, 23.03], [-6.75, 0.02, 22.99], [-11.01, 2.46, 23.21], [-9.7, 4.85, 23.47], [-5.63, 4.06, 23.79], [-9.59, 1.58, 23.67], [-9.67, 6.43, 24.16], [-6.73, 7.37, 24.63], [-11.02, 6.51, 25.17], [-8.25, 6.66, 25.11], [-6.11, 3.69, 25.39], [-9.63, 1.39, 25.42], [-6.92, 0.92, 25.76], [-5.81, 2.2, 26.1], [-8.52, 0.32, 26.23], [-0.04, 0.75, 6.98], [-2.97, 2.34, 7.6], [-4.02, 1.05, 7.12], [-1.34, 1.63, 7.45], [-3.43, 3.83, 7.26], [-5.53, 6.88, 7.47], [-2.66, 6.31, 7.83], [-3.93, 7.31, 8.08], [-1.16, 6.42, 8.59], [-1.21, 1.58, 9.27], [-2.96, 4.72, 8.57], [-1.27, 4.86, 9.27], [-2.72, 2.3, 9.42], [-4.03, 7.73, 9.75], [-1.15, 7.7, 9.76], [-5.45, 2.43, 9.76], [-4.15, 4.97, 9.88], [-0.03, 4.11, 10.2], [-4.01, 1.61, 10.28], [-4.0, 6.41, 10.83], [-1.17, 7.4, 11.44], [-5.39, 6.51, 11.86], [-2.6, 6.5, 11.83], [-0.32, 3.87, 11.93], [-4.08, 1.69, 12.0], [-1.28, 1.16, 12.31], [-0.0, 2.3, 12.58], [-0.0, 5.22, 12.96], [-2.81, 1.35, 13.13], [-2.81, 6.17, 13.51], [-4.08, 5.03, 13.78], [-1.28, 5.56, 14.09], [-3.12, 7.74, 14.16], [-5.4, 2.66, 14.27], [-2.59, 2.63, 14.29], [-3.97, 3.56, 14.7], [-1.17, 2.56, 15.28], [-1.17, 5.5, 15.82], [-2.81, 0.22, 15.85], [-1.28, 1.03, 16.09], [-2.59, 6.32, 16.38], [-3.97, 3.87, 16.4], [-1.16, 3.87, 16.4], [-5.4, 6.32, 16.42], [-4.08, 1.03, 16.7], [-0.0, 0.22, 16.95], [-3.97, 5.5, 16.98], [-3.97, 2.56, 17.52], [-1.17, 3.56, 18.1], [-5.4, 2.63, 18.51], [-2.59, 2.66, 18.53], [-0.32, 0.0, 18.63], [-4.08, 5.56, 18.71], [-1.28, 5.03, 19.02], [-0.0, 6.17, 19.29], [-0.0, 1.35, 19.67], [-2.81, 5.22, 19.84], [-2.81, 2.3, 20.22], [-4.08, 1.16, 20.49], [-1.26, 1.74, 20.78], [-3.09, 3.89, 20.92], [-5.38, 6.5, 20.97], [-2.6, 6.51, 20.96], [-3.98, 7.42, 21.44], [-1.19, 6.44, 21.94], [-1.21, 1.68, 22.5], [-2.81, 4.12, 22.63], [-1.32, 5.01, 22.95], [-2.62, 2.46, 23.12], [-3.99, 7.71, 23.16], [-1.21, 0.04, 22.96], [-5.39, 2.47, 23.1], [-4.06, 4.88, 23.59], [-0.06, 4.77, 24.16], [-4.02, 1.61, 23.71], [-4.04, 6.44, 24.4], [-1.2, 7.42, 24.62], [-5.48, 6.47, 25.29], [-2.66, 6.88, 25.43], [-0.49, 3.87, 25.59], [-4.16, 1.62, 25.5], [-1.23, 1.15, 25.45], [-0.12, 2.33, 25.04], [-2.73, 0.91, 26.26], [-11.27, 0.75, 6.98], [-14.2, 2.34, 7.6], [-15.24, 1.05, 7.12], [-12.57, 1.63, 7.45], [-14.65, 3.83, 7.26], [-16.76, 6.88, 7.47], [-13.89, 6.31, 7.83], [-15.16, 7.31, 8.08], [-12.39, 6.42, 8.59], [-12.43, 1.58, 9.27], [-14.18, 4.72, 8.57], [-12.49, 4.86, 9.27], [-13.95, 2.3, 9.42], [-15.26, 7.73, 9.75], [-12.38, 7.7, 9.76], [-16.67, 2.43, 9.76], [-15.37, 4.97, 9.88], [-11.26, 4.11, 10.2], [-15.24, 1.61, 10.28], [-15.22, 6.41, 10.83], [-12.4, 7.4, 11.44], [-16.62, 6.51, 11.86], [-13.82, 6.5, 11.83], [-11.54, 3.87, 11.93], [-15.31, 1.69, 12.0], [-12.5, 1.16, 12.31], [-11.23, 2.3, 12.58], [-11.23, 5.22, 12.96], [-14.04, 1.35, 13.13], [-14.04, 6.17, 13.51], [-15.31, 5.03, 13.78], [-12.5, 5.56, 14.09], [-14.35, 7.74, 14.16], [-16.62, 2.66, 14.27], [-13.82, 2.63, 14.29], [-15.2, 3.56, 14.7], [-12.39, 2.56, 15.28], [-12.39, 5.5, 15.82], [-14.04, 0.22, 15.85], [-12.5, 1.03, 16.09], [-13.82, 6.32, 16.38], [-15.2, 3.87, 16.4], [-12.39, 3.87, 16.4], [-16.62, 6.32, 16.42], [-15.31, 1.03, 16.7], [-11.23, 0.22, 16.95], [-15.2, 5.5, 16.98], [-15.2, 2.56, 17.52], [-12.39, 3.56, 18.1], [-16.62, 2.63, 18.51], [-13.82, 2.66, 18.53], [-11.54, 0.0, 18.63], [-15.31, 5.56, 18.71], [-12.5, 5.03, 19.02], [-11.23, 6.17, 19.29], [-11.23, 1.35, 19.67], [-14.04, 5.22, 19.84], [-14.04, 2.3, 20.22], [-15.31, 1.16, 20.49], [-12.49, 1.69, 20.8], [-14.35, 3.89, 20.9], [-16.61, 6.5, 20.96], [-13.79, 6.48, 21.01], [-15.19, 7.4, 21.37], [-12.37, 6.42, 22.04], [-12.36, 1.64, 22.54], [-14.03, 4.15, 22.6], [-12.49, 4.91, 22.94], [-13.8, 2.48, 23.03], [-15.18, 0.02, 23.03], [-12.42, 0.01, 23.13], [-16.72, 2.43, 23.28], [-15.22, 4.96, 23.59], [-11.23, 4.08, 23.9], [-15.17, 1.65, 23.5], [-15.17, 6.58, 24.27], [-12.33, 7.46, 24.86], [-16.75, 6.38, 24.95], [-14.01, 7.06, 25.47], [-11.36, 3.76, 25.62], [-15.33, 1.75, 25.21], [-12.42, 1.21, 25.76], [-10.99, 2.17, 26.16], [-14.09, 1.07, 26.16], [-8.3, 5.93, 46.84], [-6.19, 7.26, 46.22], [-6.19, 4.62, 44.38], [-8.29, 5.89, 42.63], [-6.19, 7.22, 41.81], [-8.29, 5.89, 39.91], [-6.19, 7.22, 39.09], [-6.19, 4.62, 37.31], [-8.29, 5.89, 35.52], [-6.19, 7.22, 34.7], [-8.29, 5.89, 32.8], [-6.21, 7.23, 31.95], [-6.13, 4.71, 30.17], [-8.41, 6.52, 28.09], [-5.69, 7.33, 27.3], [-12.51, 5.93, 46.84], [-10.4, 7.26, 46.22], [-10.4, 4.62, 44.38], [-12.5, 5.89, 42.63], [-10.4, 7.22, 41.81], [-12.5, 5.89, 39.91], [-10.4, 7.22, 39.09], [-10.4, 4.62, 37.31], [-12.5, 5.89, 35.52], [-10.4, 7.22, 34.7], [-12.5, 5.89, 32.8], [-10.38, 7.24, 31.98], [-10.42, 4.66, 30.22], [-12.53, 5.83, 28.68], [-10.77, 5.38, 26.8], [-10.4, 2.06, 46.84], [-8.3, 3.39, 46.22], [-8.29, 0.75, 44.38], [-10.4, 2.02, 42.63], [-8.29, 3.35, 41.81], [-10.4, 2.01, 39.91], [-8.29, 3.35, 39.09], [-8.29, 0.75, 37.31], [-10.4, 2.02, 35.52], [-8.29, 3.35, 34.7], [-10.4, 2.01, 32.8], [-8.28, 3.38, 31.93], [-8.35, 0.94, 30.07], [-10.5, 2.28, 28.44], [-7.18, 5.13, 26.16], [-16.72, 5.93, 46.84], [-14.61, 7.26, 46.22], [-14.61, 4.62, 44.38], [-16.71, 5.89, 42.63], [-14.61, 7.22, 41.81], [-16.71, 5.89, 39.91], [-14.61, 7.22, 39.09], [-14.61, 4.62, 37.31], [-16.71, 5.89, 35.52], [-14.61, 7.22, 34.7], [-16.71, 5.89, 32.8], [-14.61, 7.23, 32.0], [-14.62, 4.68, 30.39], [-16.71, 5.7, 28.62], [-14.6, 6.36, 27.39], [-14.61, 2.06, 46.84], [-12.51, 3.39, 46.22], [-12.5, 0.75, 44.38], [-14.61, 2.02, 42.63], [-12.5, 3.35, 41.81], [-14.61, 2.01, 39.91], [-12.5, 3.35, 39.09], [-12.5, 0.75, 37.31], [-14.61, 2.02, 35.52], [-12.5, 3.35, 34.7], [-14.61, 2.01, 32.8], [-12.5, 3.33, 31.99], [-12.44, 0.65, 30.12], [-14.65, 1.7, 28.31], [-12.72, 3.46, 27.82], [-4.09, 5.93, 46.84], [-1.98, 7.26, 46.22], [-1.98, 4.62, 44.38], [-4.08, 5.89, 42.63], [-1.98, 7.22, 41.81], [-4.08, 5.89, 39.91], [-1.98, 7.22, 39.09], [-1.98, 4.62, 37.31], [-4.08, 5.89, 35.52], [-1.98, 7.22, 34.7], [-4.08, 5.89, 32.8], [-1.97, 7.22, 32.02], [-1.97, 4.7, 30.33], [-3.9, 5.91, 28.51], [-1.62, 5.53, 26.72], [-1.98, 2.06, 46.84], [-16.72, 3.39, 46.22], [-16.71, 0.75, 44.38], [-1.98, 2.02, 42.63], [-16.71, 3.35, 41.81], [-1.98, 2.01, 39.91], [-16.71, 3.35, 39.09], [-16.71, 0.75, 37.31], [-1.98, 2.02, 35.52], [-16.71, 3.35, 34.7], [-1.98, 2.01, 32.8], [-16.72, 3.3, 31.96], [-16.77, 0.52, 30.1], [-2.08, 1.83, 28.34], [-16.71, 3.32, 27.65], [-6.19, 2.06, 46.84], [-4.09, 3.39, 46.22], [-4.08, 0.75, 44.38], [-6.19, 2.02, 42.63], [-4.08, 3.35, 41.81], [-6.19, 2.01, 39.91], [-4.08, 3.35, 39.09], [-4.08, 0.75, 37.31], [-6.19, 2.02, 35.52], [-4.08, 3.35, 34.7], [-6.19, 2.01, 32.8], [-4.09, 3.34, 31.98], [-4.05, 0.65, 30.21], [-6.04, 2.13, 28.44], [-3.99, 3.5, 27.88]], "largest_force_eV_per_A": 0.075}, "notes_on_the_results": {"warnings": ["Alone, the slab of Si₃N₄ has states deep in its gap, as a face that isn't fully reconstructed does. Its bare levels, the dipole and the work may therefore be far from a real surface's, and so may the line-up where the crystals hardly bond.", "The joined cell has rearranged, moving an atom of Mg in CaMg₂As₂ by 2.5 Å, and another search could end elsewhere.", "The crystals have begun to react or mix, and the values include that. These atoms have lost at least half of their shortest bonds to their own crystal, and are bonded to the other: 1 As of CaMg₂As₂ (from Mg to Si) and 1 Mg of CaMg₂As₂ (from As to N)."]}, "run_times": ["structure search with the learned potential PET-MAD and D3 (372 atoms): 1,745 s on 16 vCPUs (AMD EPYC).", "r²SCAN+rVV10 potentials and edges of a bulk crystal in our DFT code, 2 runs (5 to 28 atoms): 8 s each on 16 vCPUs (AMD EPYC).", "HSE06 band edges of a bulk crystal in our DFT code, 2 runs (5 to 28 atoms): 8 to 12 s each on 16 vCPUs (AMD EPYC).", "r²SCAN+rVV10 relaxation of a slab in our DFT code, 5 runs (120 to 372 atoms): 98 to 1,798 s each on 16 vCPUs (Intel Xeon).", "r²SCAN+rVV10 single point of a slab in our DFT code, 2 runs (372 atoms): 549 to 653 s each on 60 vCPUs (Intel Xeon).", "r²SCAN+rVV10 single point of a slab in our DFT code, 3 runs (120 to 252 atoms): 162 to 223 s each on 16 vCPUs (Intel Xeon)."]}